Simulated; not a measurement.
{"material": "Pnma Ba₅P₄(010) on Fd-3m MgAl₂O₄(100)", "family": "junctions of semiconductors and insulators", "design": {"substrate": "MgAl2O4", "film": "Ba5P4", "fit": 1}, "method": "Our DFT code. r²SCAN+rVV10 with PAW at 480 eV and a dipole correction, on two stoichiometric slabs that meet at one interface, in vacuum. A metal's slab is about 12 Å thick, and another's about 18 to 22 Å, or less in the densest crystals. The learned potential PET-MAD, with D3, thins the strained film, relaxes each slab's far face, and searches the placings of a few stored endings. It moves a magnetic metal, and some other magnets, only as a whole, and those thin as a usual metal does. For up to three pairs of endings, DFT then relaxes up to 6 Å on each side of the interface, with the rest of the film rigid, and the same atoms of each slab alone. The values are those of the pair with the highest work of separation less the cost of its two cuts, which is the potential's less what the bare slabs gain in DFT. Band edges are the unstrained bulk crystals' in HSE06, plus spin–orbit shifts from r²SCAN in VASP where an element is as heavy as Cu (in a magnet, only with Se, Br, Te or I). They are lined up by the atoms' potentials in each slab's middle, and followed to the interface along any field there. Where a metal's carriers enter r²SCAN's own bands, they are read just behind the relaxed atoms. The crystals were relaxed once beforehand in VASP's r²SCAN+rVV10, and PET-MAD ranked their faces.", "check_against_measurements": {"summary": "The valence offsets were compared with published measurements on 103 pairs, whatever face was measured, and the conduction offsets on 40, many of them derived from measured gaps. They were 0.91 and 0.93 eV off (root mean square). Half of the valence offsets were within 0.38 eV, but 19 missed by over 1 eV, and the worst by 3.9 eV. Sorted afterwards, those with a face that is said to be made neutral by a partly filled plane, or with a warning of a field, did no better than predicting no change, and those with a gap of over 6 eV were about 1.2 eV off. The work and the dipole are unchecked. About a fifth of the library was added after this comparison: most of its magnets, ordered alloys and semimetals, every crystal of over 24 atoms, and those with Pr, Nd or a noble gas.", "properties": {"valence offset": {"bar": "missed, with a mean error in a change of 0.92 eV, against a bar of 0.35 and 1.76 for predicting no change", "least_change_taken_as_resolved": "0.95 eV"}, "conduction offset": {"bar": "missed, with a mean error in a change of 0.70 eV, against a bar of 0.35 and 1.42 for predicting no change", "least_change_taken_as_resolved": "0.95 eV"}}}, "known_limit": "Our DFT code often warns that a k-mesh, which is shifted off Γ, lacks the crystal's symmetry. For 107 bulk crystals with that warning, the HSE06 gaps were within 0.1 eV of VASP's. Its effect on the slabs is untested.", "no_result": "The band edges of bulk Ba₅P₄ couldn't be calculated, so no DFT was run on the interface. The electrons did not reach self-consistency.", "run_times": ["r²SCAN+rVV10 potentials and edges of a bulk crystal in our DFT code, 2 runs (14 to 36 atoms): 4 to 35 s each on 16 vCPUs (AMD EPYC, Intel Xeon).", "HSE06 band edges of a bulk crystal in our DFT code (14 atoms): 11 s on 16 vCPUs (Intel Xeon).", "HSE06 band edges of a bulk crystal in our DFT code (36 atoms): 22 s on 60 vCPUs (AMD EPYC).", "a step, with no result: 1,760 s on 16 vCPUs (AMD EPYC).", "structure search with the learned potential PET-MAD and D3 (180 atoms): 530 s on 16 vCPUs (AMD EPYC)."]}